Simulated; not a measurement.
{"film": "amorphous In–Sn oxide (In:Sn = 9:1)", "defect": "an oxygen vacancy", "series": "Oxygen vacancies in amorphous In–Sn oxide (In:Sn = 9:1), from site to site", "method": "Plane-wave PAW DFT in our DFT code, at the one k-point (¼, ¼, ¼) and at the film's own fixed lattice. r²SCAN found the structures, with the middle of a smooth cutoff at 330 eV in the searches and then at 540 eV. HSE06, DD-PBE0 and HISS are single points at those structures, at 510 eV. DD-PBE0 has 1/ε∞ = 0.242 of exact exchange, by the film's calculated ε∞, and HISS is a double range-separated hybrid. An even number of electrons was relaxed without spin, and then tested for a lower magnetic state in r²SCAN, but in the hybrids only at saddles with a narrow gap. \"HSE06, relaxed\" is no single point, but has each structure converged again in HSE06. At each charge DFT relaxed starting structures about the site, and for a full shell that stayed there a learned potential proposed more. The lowest form at the site was taken, which needn't be the lowest in the cell. Where hops were searched, it then settled, step by step, into any lower minimum that it reaches with its electrons kept, either over less than 0.2 eV or, if that minimum is no hop away, by a way no higher than its lowest hop. Values are for the settled form unless they say otherwise. A vacancy lies at that O site of the perfect film which is left over when all O are matched to those by the least movement, so it can move while trapped electrons stay on some of the same metals. An ionised one often settles at another site, and its main level then includes that move. Annealing, which wasn't done, would let an ionised one find lower sites and the glass close up further about it, and so raise its levels. Where no other start held two electrons, some moved metals or an O by 1 to 3 Å to make room for them, and how fast such a form arises is unknown. A hop moves an O or H by over 1.5 Å to another site, or changes what an H is bonded to. It keeps any trapped electrons at every minimum and saddle on its way, and in r²SCAN has a barrier back of at least 0.15 eV. Its barrier is r²SCAN's highest saddle over the start, with no zero-point energy or correction for images. Where it has several, those within 0.1 eV of that one were tested too, and some lower ones, as where its prefactor is large. Its rate adds the waiting time over any of them that lengthens the wait by a quarter or more in some method. An untested one may still be the slowest. A rate is along that one way, and counts no time in any minimum but the start. A hop's end may fall further. A single hop may be undone, so these aren't the activation energies of diffusion. Climbing-image nudged elastic bands (NEBs) ran towards the likeliest neighbouring minima. A saddle was sought at each hump, and any that converged was relaxed down both sides, until saddles, or NEBs with no hump, joined the two ends, or a few rounds had run. The lowest hops found are given, with each sort of end in turn. Rates are from harmonic transition-state theory with quantum modes and no thermal expansion, times Skodje and Truhlar's tunnelling factor for a parabolic barrier. A prefactor is one saddle's rate divided by exp(−barrier/kT), so it includes the zero-point energy, which the barrier leaves out. Every method's rate has r²SCAN's prefactor, in which any other mode within 15 cm⁻¹ of zero counts as 15. The modes are the whole cell's, at the lower cutoff. Structures and charges are r²SCAN's. A metal counts as bonded to O and to H within 2.65 and 2.45 Å for In and 2.6 and 2.35 Å for Sn. A bond to O is broken or made if it passes that by 0.15 Å on both sides. Coordinates are in Å from the O, the vacant site, the H or the middle of two H.", "film's_making": "The film is modelled by 6 cubic and periodic cells of 153 atoms, with no surface and no hydrogen of their own. They're fully oxidised (In at +3, Sn at +4), so no cation dopes them, and they have no carriers. A learned potential cooled each from a melt, at 30 K/ps from 1,900 to 700 K, at no pressure. Its cations began mixed at random, and cells so small can't show whether they would separate. 6 more of this film's cells were dropped for beginning to crystallise. r²SCAN relaxed the cells to zero pressure, though a cube keeps a shear stress, mostly of 1 to 2 GPa, and aged them: it put a vacancy (neutral, and +2) or a proton at each O, or a hydride beside each metal atom, relaxed, undid that and relaxed again, and kept forms that were over 0.04 eV lower with no O–O or metal–metal bond. A wider search can still find lower ones. A sputtered or ALD film isn't made so, and its structure may differ.", "known_errors": "A random sample of defects was repeated, across some tens of amorphous oxides of In or Sn with various other cations. At the same structures, 55 r²SCAN barriers differed in VASP by 0.04 eV (root mean square; 5% of their mean). Against the RPA at the same structures, 227 barriers differed by 14% of their mean in r²SCAN, 8% in HSE06, 7% in DD-PBE0 and 18% in HISS (root mean squares). On average r²SCAN's were 7% lower, and HISS's 7% higher. The following tests are of the same methods in amorphous In–Ga–Zn oxides, and not in this film. At 34 sites r²SCAN's search was repeated with twice the effort and another seed. Of their 50 lowest barriers, 37 stayed within 0.05 eV. The rest moved by a median of 24%, and three several-fold, mostly as the defect began in another form. At the full cutoff and with opposite finite differences, 12 hops' r²SCAN prefactors moved by 0.08 of a decade (root mean square; 20%), but the harmonic approximation itself wasn't tested. Converged again in cells eight times as large, in r²SCAN at the lower cutoff, 61 barriers moved by 0.10 eV (root mean square; 12% of their mean), and most where the defect rearranges the film widely. Nine more had saddles whose filled level lay over r²SCAN's conduction edge or within 0.3 eV of it, and at least four of those ionised. Even with their electrons kept at the defect, the nine fell by 25% on average (17% in HSE06 at those structures), and two by over 75%. ", "lab_check": "Nothing that this method gives for defects in this film has been checked against measurements. Against six measured amorphous oxides with Sn or Mg, HSE06's gaps were on average 31% too narrow, and HISS's and DD-PBE0's 12 and 15% off (root mean squares). What follows is of the same method in oxides of In, Ga and Zn alone. We found no measured barrier or rate that is known to be this defect's, so these values are unchecked. Models of films' anneals and transistors' drift that were built on like calculations have missed their tests against measurements.", "cell": {"atoms": "In54 Sn6 O93", "side_Å": 12.55, "film's_density_g/cm³": 6.94}, "site": "cell 5, site 128 (InSn2), an O that was chosen at random, apart from its cell's others", "charges": [{"charge": "+2", "start": {"vacant_O_site_in_the_perfect_film,_which_isn't_the_chosen_one": {"its_metals_(and_how_many_O_each_has)": "In at 2.16 Å (6 O), In at 2.17 Å (6 O), In at 2.19 Å (5 O), In at 2.64 Å (6 O)", "Bader_charge_e": -1.26, "electron's_potential_energy_over_the_mean_at_O_eV": -0.11}}, "search": "20 relaxations at neighbouring places, 23 NEBs and 23 saddles", "hops": [{"hop": "the vacancy moves", "saddles_on_the_way": 1, "at_the_highest": "a rearrangement on the way", "film's_change": {"furthest_move": "O by 2.07 Å", "move_over_0.5_Å": "9 O and 2 In", "bonds_broken": "5 In–O and 3 Sn–O", "bonds_made": "3 In–O and 2 Sn–O"}, "saddle": {"its_unstable_mode_moves_most": "O", "moving_O's_metals": "In at 2.12 Å (6 O), In at 2.16 Å (6 O), In at 2.56 Å (6 O), In at 2.59 Å (6 O)", "atoms_within_3.5_Å_of_the_moving_O_xyz": "O 0.00 0.00 0.00; In -1.98 0.19 0.74; In -0.45 -0.89 -1.92; In 0.88 1.56 1.82; In 0.43 -2.50 0.55; O 1.39 -1.86 -1.31; O -1.20 -1.23 2.22; O -2.44 -1.20 -0.73; O 2.58 0.43 1.19; O -1.30 1.77 2.07; In 1.28 2.43 -1.40; O 0.52 3.09 0.38; In 3.05 -0.87 -0.56; O 2.73 0.97 -1.80; O -2.71 2.05 -0.49", "imaginary_wavenumber_cm⁻¹": 103}, "end": {"metals_about_the_emptied_site": "In2Sn"}, "end_over_the_start_eV": {"r²SCAN": -0.05, "HSE06": -0.07, "DD-PBE0": -0.07, "HISS": -0.1}, "barrier_eV": {"r²SCAN": 0.39, "HSE06": 0.39, "DD-PBE0": 0.39, "HISS": 0.4, "HSE06, relaxed": 0.39}, "barrier's_range_across_methods": {"eV": 0.01, "percent_of_their_mean": 3}, "zero-point_change_eV": 0.0, "rates": {"100 °C": {"prefactor_THz": 5.4, "log10_of_the_rate_per_second": {"r²SCAN": 7.5, "HSE06": 7.4, "DD-PBE0": 7.4, "HISS": 7.3, "HSE06, relaxed": 7.5}, "range_in_decades": 0.1}, "250 °C": {"prefactor_THz": 5.6, "log10_of_the_rate_per_second": {"r²SCAN": 9.0, "HSE06": 9.0, "DD-PBE0": 9.0, "HISS": 8.9, "HSE06, relaxed": 9.0}, "range_in_decades": 0.1}, "400 °C": {"prefactor_THz": 5.7, "log10_of_the_rate_per_second": {"r²SCAN": 9.8, "HSE06": 9.8, "DD-PBE0": 9.8, "HISS": 9.8, "HSE06, relaxed": 9.8}, "range_in_decades": 0.1}}, "notes": ["At the end, relaxing in HSE06 led to another structure, with a move of 0.6 Å, so that has no value."]}, {"hop": "the vacancy moves", "saddles_on_the_way": 1, "film's_change": {"furthest_move": "O by 2.48 Å", "move_over_0.5_Å": "5 O", "bonds_broken": "5 In–O and 1 Sn–O", "bonds_made": "1 In–O and 1 Sn–O"}, "saddle": {"its_unstable_mode_moves_most": "O", "moving_O's_metals": "In at 2.31 Å (6 O), In at 2.33 Å (6 O), In at 2.55 Å (6 O), In at 2.55 Å (6 O)", "atoms_within_3.5_Å_of_the_moving_O_xyz": "O 0.00 0.00 0.00; In 0.05 1.11 2.03; In 1.35 -1.68 -0.86; In -1.54 -0.20 -2.02; In -0.92 -1.78 1.59; Sn 1.46 1.84 -1.35; O -0.31 -1.85 -2.11; O 0.86 -0.90 2.54; O -0.35 1.59 -2.32; O 2.41 0.11 -1.68; O -1.77 0.03 2.40; O -1.36 2.48 1.22; O 0.53 -3.07 0.63; O -2.77 1.30 -1.06; In -2.99 0.93 1.03; O 1.99 1.89 1.87; O 2.85 -1.56 0.71", "imaginary_wavenumber_cm⁻¹": 166}, "end": {"metals_about_the_emptied_site": "In3"}, "end_over_the_start_eV": {"r²SCAN": -0.81, "HSE06": -0.79, "DD-PBE0": -0.79, "HISS": -0.79, "HSE06, relaxed": -0.8}, "barrier_eV": {"r²SCAN": 0.55, "HSE06": 0.6, "DD-PBE0": 0.6, "HISS": 0.69, "HSE06, relaxed": 0.59}, "barrier's_range_across_methods": {"eV": 0.14, "percent_of_their_mean": 24}, "zero-point_change_eV": -0.02, "rates": {"100 °C": {"prefactor_THz": 11.0, "log10_of_the_rate_per_second": {"r²SCAN": 5.6, "HSE06": 4.9, "DD-PBE0": 5.0, "HISS": 3.6, "HSE06, relaxed": 5.0}, "range_in_decades": 1.9}, "250 °C": {"prefactor_THz": 10.0, "log10_of_the_rate_per_second": {"r²SCAN": 7.7, "HSE06": 7.2, "DD-PBE0": 7.3, "HISS": 6.3, "HSE06, relaxed": 7.3}, "range_in_decades": 1.4}, "400 °C": {"prefactor_THz": 10.0, "log10_of_the_rate_per_second": {"r²SCAN": 8.9, "HSE06": 8.5, "DD-PBE0": 8.5, "HISS": 7.8, "HSE06, relaxed": 8.6}, "range_in_decades": 1.1}}}, {"hop": "the vacancy moves", "saddles_on_the_way": 1, "film's_change": {"furthest_move": "O by 3.19 Å", "move_over_0.5_Å": "6 O", "bonds_broken": "5 In–O and 2 Sn–O", "bonds_made": "5 In–O and 2 Sn–O"}, "saddle": {"its_unstable_mode_moves_most": "O", "moving_O's_metals": "Sn at 1.95 Å (6 O), In at 2.17 Å (5 O), In at 2.18 Å (5 O)", "atoms_within_3.5_Å_of_the_moving_O_xyz": "O 0.00 0.00 0.00; Sn 0.12 1.78 -0.79; In -0.10 -2.12 -0.45; In 1.58 0.12 1.50; O 2.48 0.92 -0.30; O 1.38 -2.00 1.13; O -1.76 1.37 -1.73; O 0.46 1.75 2.25; O -2.87 -0.66 0.53; O -1.71 -1.99 -1.78; O -0.63 -1.01 2.95; In -1.44 1.05 2.75; In -3.11 -0.38 -1.54", "imaginary_wavenumber_cm⁻¹": 68}, "end": {"metals_about_the_emptied_site": "In3Sn"}, "end_over_the_start_eV": {"r²SCAN": -0.88, "HSE06": -0.69, "DD-PBE0": -0.7, "HISS": -0.47, "HSE06, relaxed": -0.7}, "barrier_eV": {"r²SCAN": 0.59, "HSE06": 0.57, "DD-PBE0": 0.57, "HISS": 0.59, "HSE06, relaxed": 0.57}, "barrier's_range_across_methods": {"eV": 0.02, "percent_of_their_mean": 4}, "zero-point_change_eV": -0.01, "rates": {"100 °C": {"prefactor_THz": 8.2, "log10_of_the_rate_per_second": {"r²SCAN": 5.0, "HSE06": 5.2, "DD-PBE0": 5.2, "HISS": 5.0, "HSE06, relaxed": 5.2}, "range_in_decades": 0.3}, "250 °C": {"prefactor_THz": 8.4, "log10_of_the_rate_per_second": {"r²SCAN": 7.3, "HSE06": 7.4, "DD-PBE0": 7.4, "HISS": 7.3, "HSE06, relaxed": 7.4}, "range_in_decades": 0.2}, "400 °C": {"prefactor_THz": 8.5, "log10_of_the_rate_per_second": {"r²SCAN": 8.5, "HSE06": 8.7, "DD-PBE0": 8.7, "HISS": 8.5, "HSE06, relaxed": 8.7}, "range_in_decades": 0.2}}}]}, {"charge": "0", "start": {"vacant_O_site_in_the_perfect_film": {"its_metals_(and_how_many_O_each_has)": "Sn at 2.05 Å (6 O), Sn at 2.10 Å (6 O), In at 2.26 Å (6 O)", "Bader_charge_e": -1.29, "electron's_potential_energy_over_the_mean_at_O_eV": -0.24}, "trapped_electrons": {"of_the_highest_filled_level": "Sn with 4 O has 26% (and gains 0.97 e)"}}, "search": "13 relaxations at neighbouring places, 12 NEBs and 14 saddles", "ionising": "It can give electrons to the conduction band. In r²SCAN the lowest such way found has its top 0.06 eV over the start. That is only an upper bound, and has no rate, since the band lies well over its true edge at this k-point.", "hops": "None with a converged saddle and its electrons trapped all the way was found within about 3.5 eV, which doesn't show that there is none.", "notes": ["The search went on past any minimum in which its electrons stayed on the same two metals, or in the same lone pair of a Sn, Sb or Ge, and counted that as its own site."]}], "note_on_the_runs": "A run of rough relaxations has up to four, with the time of all and the steps of the longest.", "run_times": ["rough r²SCAN relaxations of a search, in our DFT code, 11 runs (152 atoms): 118 to 961 s each on 4 vCPUs (AMD EPYC, Intel Xeon).", "rough r²SCAN bands, with their saddles and descents, in our DFT code, 35 runs (152 atoms): 172 to 5,061 s each on 4 vCPUs (AMD EPYC, Intel Xeon).", "r²SCAN saddle search and single point, in our DFT code, 4 runs (152 atoms): 253 to 586 s each on 8 vCPUs (AMD EPYC, Intel Xeon).", "single points in HSE06, DD-PBE0, HISS, with the search for lower states, in our DFT code, 6 runs (152 atoms): 37 to 79 s each on one H100.", "HSE06 saddle search and single point, in our DFT code, 3 runs (152 atoms): 26 to 29 s each on one H100.", "r²SCAN relaxation and single point, in our DFT code, 3 runs (152 atoms): 210 to 714 s each on 8 vCPUs (AMD EPYC, Intel Xeon).", "HSE06 relaxation and single point, in our DFT code, 3 runs (152 atoms): 20 to 32 s each on one H100.", "the whole cell's rough r²SCAN force constants, by finite differences, in our DFT code, 4 runs (152 atoms): 157 to 167 s each on one H100."]}